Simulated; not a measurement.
{"material": "Pm-3m NiAl(110) on Imma NiFe₂O₄(100) [spinel (110)]", "family": "metals on semiconductors and insulators", "design": {"substrate": "NiFe2O4", "film": "NiAl", "fit": 1}, "method": "One abrupt interface between two stoichiometric slabs in vacuum, at 0 K, with the film strained to the substrate. Indices are on the axes of each space group's standard setting. Each crystal was relaxed beforehand in r²SCAN+rVV10 in VASP. The learned potential PET-MAD ranked its faces and endings, and with D3 chose the arrangement, and but for magnetic metals and some other magnets set the film's thinning and inner displacements and each slab's far face, which DFT holds as they are. r²SCAN+rVV10 in our DFT code (PAW, 480 eV, dipole correction) relaxed up to 6 Å on each side of the interface, and the same atoms of each slab alone, for up to three pairs of endings. The values are those of the pair with the highest work of separation less the cost of its two cuts, which is the potential's less what the bare slabs gain in DFT. Band edges are those of the unstrained bulk crystals in HSE06, plus any spin–orbit shift from r²SCAN in VASP, lined up by the atoms' potentials in each slab's middle, and followed to the interface along any field there.", "check_against_measurements": {"summary": "The barriers were compared with published measurements on 249 pairs, whatever face was measured and with a pair's two barriers related by its measured gap, and were 0.45 eV off for electrons and 0.53 for holes (root mean square), with the largest misses on wide gaps. Their differences between two substrates under one metal beat predicting none, though for electrons only narrowly without the gaps of over 5 eV, but those between two metals on one substrate didn't: they were 0.44 eV off against 0.38, though 70% of those measured at 0.2 eV or more had the right sign. The works were compared with those of 62 pairs, mostly from liquid drops on ceramics or glass and then raised by 28% (the median by which the solid metals' calculated surface energies exceed their liquids' measured surface tensions), and were 0.76 J/m² too high on average, most of all on nitrides, SiC and diamond, and their differences were worse than predicting none (1.04 against 0.54 J/m²). The dipole is unchecked. Where two metals' barriers were calculated to differ by 0.65 eV or more, the measured difference was typically a third of that, so a ranking of metals is the calculation's, and may not hold in real contacts. The 25 electron barriers that were calculated at 0.6 eV or less, with 1.5 eV or more for holes, were 0.5 eV too low on average. About a fifth of the library was added after this comparison: most of its magnets, ordered alloys and semimetals, every crystal of over 24 atoms, and those with Pr, Nd or a noble gas. Eleven electron barriers with those metals, seven of them Cr's, were then 0.77 eV off, or 0.43 without Cr on BN, which was 2.2 eV too low. Three more were stopped unfinished.", "properties": {"electron barrier": {"bar": "missed, with an error in a change of substrate of 0.63 eV, against a bar of 0.40 and 1.31 for predicting no change", "least_change_taken_as_resolved": "0.65 eV"}, "hole barrier": {"bar": "missed, with an error in a change of substrate of 0.80 eV, against a bar of 0.40 and 1.71 for predicting no change", "least_change_taken_as_resolved": "0.8 eV"}}, "failed": {"a barrier's change between two metals on one substrate": "an error of 0.44 eV, against a bar of 0.40 and 0.38 for predicting no change", "work of separation": "an error in a change of 1.04 J/m², against a bar of 0.45 and 0.54 for predicting no change"}}, "known_limit": "An outer plane is only partly filled on NiFe₂O₄(100) (which keeps FeO₂ of a plane of Fe₂O₄). Such a face's bare levels may be far from a real surface's, and so may the line-up where the crystals hardly bond. Against measurements of liquid metals on crystals with a gap, this method's works of separation did worse than predicting no change. They are those of ideal, clean faces, and can be many times the measured ones, above all on diamond, SiC and nitrides.", "warnings": ["HSE06 can miss a magnet's gap by over 1 eV. It makes those of iron(III)'s and chromium(III)'s oxides too wide, and those of manganese(II)'s compounds too narrow.", "NiFe₂O₄ is an ordered cell, which stands for a crystal whose mixed atoms are usually disordered.", "Nothing tests whether the two crystals would react, or whether this interface could be grown. Other faces, endings or oxygen contents can give very different values."], "substrate": {"formula": "NiFe2O4", "space_group": "Imma", "lattice_lengths_A": [5.864, 5.865, 8.24], "face": "(100)", "cells_in_the_ending": 1, "outer_planes_before_relaxing": "FeO₂, Ni₂Fe₂O₄ at 1.5 Å, Fe₂O₄ at 3.0 Å", "hse06_gap_eV": 2.51, "r2scan_rvv10_gap_without_spin_orbit_coupling_eV": 0.65, "spin_orbit_coupling_included": false, "bare_ionisation_energy_eV": 6.82, "bare_electron_affinity_eV": 4.3}, "film": {"formula": "NiAl", "space_group": "Pm-3m", "lattice_lengths_A": [2.857, 2.857, 2.857], "face": "(110)", "cells_in_the_ending": 1, "outer_planes_before_relaxing": "NiAl, NiAl at 2.0 Å", "note": "The lattice lengths are the unstrained crystal's, and the bare levels the strained film's.", "bare_work_function_eV": 4.94}, "fit": "4 cells of NiAl(110) on 1 of NiFe₂O₄(100), with [001] along [010], in 48.3 Å² and 160 atoms; the film is strained by +2.6% and +2.0% in the plane and −1.2% along its normal", "values": {"electron_barrier_eV": 1.04, "hole_barrier_eV": 1.48, "work_of_separation_J_per_m2": 1.89, "shortest_distance_across_A": 1.77, "interface_dipole_eV": -0.4}, "standard_errors": {}, "definitions": {"electron_barrier_eV": "The substrate's conduction edge less the Fermi level.", "hole_barrier_eV": "The Fermi level less the substrate's valence edge.", "work_of_separation_J_per_m2": "The energy to part the interface into two relaxed slabs, with the film still strained.", "shortest_distance_across_A": "The shortest distance between an atom of the substrate and one of the film.", "interface_dipole_eV": "How far joining raises the film's levels against the substrate's, from where a common vacuum level puts them."}, "search": ["the learned potential PET-MAD, with D3's dispersion, relaxed 32 placings, and has a work of separation of 1.70 J/m² for this one", "NiFe₂O₄ ends, before relaxing and in one cell of its face, in FeO₂, Ni₂Fe₂O₄ at 1.5 Å, Fe₂O₄ at 3.0 Å", "NiAl ends, before relaxing and in one cell of its face, in NiAl, NiAl at 2.0 Å", "NiFe₂O₄'s indices are on its ordered cell's axes, and its (100) is the (110) face of its parent spinel", "the potential has no spin, and was given Mg in place of Ni and Ga in place of Fe"], "other_endings": [], "bonding": "shortest distance across 1.77 Å (Al–O, the film's atom first); contacts within 1.17 times their covalent radii and 0.7 Å of both atoms' shortest: Al–O 4.1 per nm² at 1.77 Å, Ni–Fe 4.1 per nm² at 2.51 Å", "magnetism": ["bulk NiFe₂O₄ is ferrimagnetic, with 1.5 µB on Ni, 4.0 µB on Fe and 3.8 µB on Fe (opposed) and 2.0 µB for each formula unit, which came lowest from 7 collinear starts in VASP's r²SCAN before it was relaxed, by 57 meV for each magnetic atom; longer and non-collinear orders weren't tried, and the real crystal's may differ", "in our DFT code's spheres, which differ from VASP's, its magnetic atoms nearest the interface have 3.3 µB on Fe, against 3.4 µB on Fe at the bare face; inside the slab they have 3.5 to 3.8 µB on Fe and 1.6 µB on Ni", "with spins started as in the bulk, the joined cell has 31.7 µB, and its parts 32.0"], "moments_of_the_structures_atoms_bohr_magnetons": [0.05, 3.33, 0.25, 1.54, 1.54, -3.25, -3.5, 0.04, 0.06, 0.04, 0.06, 0.04, 0.11, 3.68, 3.72, -0.02, 0.1, 1.55, 1.55, -3.53, -3.49, 0.12, 0.06, 0.12, 0.06, 0.04, 0.04, 3.8, 3.8, 0.04, 0.02, 1.55, 1.55, -3.53, -3.53, 0.1, 0.11, 0.1, 0.11, 0.04, 0.04, 3.81, 3.81, 0.04, 0.04, 1.55, 1.55, -3.53, -3.53, 0.11, 0.1, 0.11, 0.1, 0.04, 0.04, 3.81, 3.81, 0.04, 0.04, 1.55, 1.55, -3.53, -3.53, 0.11, 0.1, 0.11, 0.1, 0.04, 0.04, 3.81, 3.81, 0.04, 0.04, 1.55, 1.55, -3.53, -3.53, 0.1, 0.11, 0.1, 0.11, 0.03, 0.05, 3.8, 3.8, 0.04, 0.05, 1.55, 1.55, -3.53, -3.52, 0.12, 0.06, 0.12, 0.06, 0.07, 0.04, 3.77, 3.7, 0.12, 0.04, 1.49, 1.49, -3.28, -3.47, 0.0, 0.09, 0.0, 0.09, 0.08, 3.33, -0.0, -0.0, 0.0, -0.01, 0.0, -0.02, -0.0, -0.0, 0.0, 0.02, -0.0, 0.16, -0.0, -0.0, -0.0, -0.02, 0.0, -0.02, -0.0, 0.01, 0.0, 0.05, 0.0, 0.01, 0.0, -0.0, 0.0, -0.01, 0.0, -0.02, 0.0, -0.0, -0.0, 0.02, -0.01, 0.16, 0.0, -0.0, -0.0, -0.02, 0.0, -0.02, -0.0, 0.01, -0.0, 0.05, -0.0, 0.01, -0.01], "structure": {"cell_A": [[5.865, 0.0, 0.0], [0.0, 8.24, 0.0], [0.0, 0.0, 50.4]], "symbols": "O Fe O Ni Ni Fe Fe O O O O O O Fe Fe O O Ni Ni Fe Fe O O O O O O Fe Fe O O Ni Ni Fe Fe O O O O O O Fe Fe O O Ni Ni Fe Fe O O O O O O Fe Fe O O Ni Ni Fe Fe O O O O O O Fe Fe O O Ni Ni Fe Fe O O O O O O Fe Fe O O Ni Ni Fe Fe O O O O O O Fe Fe O O Ni Ni Fe Fe O O O O O Fe O Ni Al Ni Al Ni Al Ni Al Ni Al Ni Al Ni Al Ni Al Ni Al Ni Al Ni Al Ni Al Ni Al Ni Al Ni Al Ni Al Ni Al Ni Al Ni Al Ni Al Ni Al Ni Al Ni Al Ni Al", "substrate_atoms": 112, "positions_from_the_learned_potential_A": [[1.46, 0.15, 7.63], [1.47, 1.89, 7.87], [1.47, 3.67, 7.72], [2.81, 4.22, 9.14], [0.12, 4.22, 9.14], [4.4, 1.18, 9.57], [1.46, 7.28, 9.11], [2.94, 6.17, 9.22], [2.91, 2.11, 9.22], [5.85, 6.17, 9.22], [0.02, 2.11, 9.22], [4.4, 4.18, 10.45], [1.46, 4.0, 10.62], [4.4, 6.18, 10.45], [1.46, 2.09, 10.73], [4.4, 8.12, 10.75], [1.47, 0.17, 10.69], [0.02, 8.2, 12.13], [2.91, 8.2, 12.13], [1.47, 5.12, 12.11], [4.4, 3.23, 12.07], [0.06, 2.06, 12.12], [5.75, 6.16, 12.11], [2.88, 2.06, 12.11], [3.04, 6.16, 12.11], [1.47, 0.07, 13.51], [4.4, 8.17, 13.51], [1.47, 2.06, 13.57], [4.4, 6.18, 13.57], [1.47, 4.05, 13.63], [4.4, 4.19, 13.63], [2.93, 4.12, 15.04], [5.87, 4.12, 15.04], [4.4, 1.01, 15.04], [1.47, 7.23, 15.04], [3.01, 6.16, 15.04], [2.85, 2.08, 15.04], [5.79, 6.16, 15.04], [0.08, 2.08, 15.04], [4.4, 4.19, 16.45], [1.47, 4.05, 16.45], [4.4, 6.18, 16.5], [1.47, 2.06, 16.5], [4.4, 8.17, 16.56], [1.47, 0.07, 16.56], [0.0, 0.0, 17.97], [2.93, 0.0, 17.97], [1.47, 5.13, 17.97], [4.4, 3.11, 17.97], [0.08, 2.04, 17.97], [5.79, 6.2, 17.97], [2.85, 2.04, 17.97], [3.01, 6.2, 17.97], [1.47, 0.07, 19.38], [4.4, 8.17, 19.38], [1.47, 2.06, 19.44], [4.4, 6.18, 19.44], [1.47, 4.05, 19.49], [4.4, 4.19, 19.49], [2.93, 4.12, 20.9], [0.0, 4.12, 20.9], [4.4, 1.01, 20.9], [1.47, 7.23, 20.9], [3.01, 6.16, 20.9], [2.85, 2.08, 20.9], [5.79, 6.16, 20.9], [0.08, 2.08, 20.9], [4.4, 4.19, 22.31], [1.47, 4.05, 22.31], [4.4, 6.18, 22.37], [1.47, 2.06, 22.37], [4.4, 8.17, 22.43], [1.47, 0.07, 22.43], [0.0, 0.0, 23.83], [2.93, 0.0, 23.83], [1.47, 5.13, 23.83], [4.4, 3.11, 23.83], [0.08, 2.04, 23.83], [5.79, 6.2, 23.83], [2.85, 2.04, 23.83], [3.01, 6.2, 23.83], [1.47, 0.07, 25.24], [4.4, 8.17, 25.24], [1.47, 2.06, 25.3], [4.4, 6.18, 25.3], [1.47, 4.05, 25.36], [4.4, 4.19, 25.36], [2.92, 4.12, 26.77], [0.02, 4.12, 26.77], [4.4, 1.01, 26.73], [1.47, 7.29, 26.78], [3.01, 6.18, 26.74], [2.83, 2.07, 26.77], [5.79, 6.18, 26.74], [0.11, 2.07, 26.77], [4.4, 4.25, 28.14], [1.47, 4.06, 28.28], [4.4, 6.18, 28.16], [1.47, 2.12, 28.38], [4.4, 8.11, 28.2], [1.47, 0.07, 28.34], [5.8, 0.05, 29.58], [3.0, 0.06, 29.59], [1.47, 5.05, 29.89], [4.4, 3.01, 29.52], [0.05, 2.0, 29.65], [5.8, 6.21, 29.69], [2.89, 2.0, 29.65], [3.0, 6.21, 29.69], [4.4, 8.09, 31.0], [4.4, 6.02, 30.98], [4.4, 4.09, 31.02], [2.93, 3.99, 42.65], [4.39, 6.05, 42.77], [2.93, 6.05, 40.71], [4.39, 3.99, 40.76], [2.93, 3.99, 38.77], [4.4, 6.05, 38.76], [2.94, 6.04, 36.79], [4.39, 3.98, 36.75], [2.91, 3.99, 34.73], [4.39, 6.03, 34.83], [2.92, 6.07, 33.0], [4.39, 3.89, 32.76], [2.93, 8.11, 42.65], [4.39, 1.93, 42.77], [2.93, 1.93, 40.71], [4.39, 8.11, 40.76], [2.93, 8.11, 38.77], [4.4, 1.93, 38.76], [2.94, 1.93, 36.76], [4.39, 8.11, 36.8], [2.96, 8.11, 34.82], [4.39, 1.93, 34.73], [2.78, 1.93, 32.92], [4.39, 8.18, 32.74], [5.86, 3.99, 42.65], [1.46, 6.05, 42.77], [5.86, 6.05, 40.71], [1.46, 3.99, 40.76], [5.86, 3.99, 38.77], [1.46, 6.05, 38.76], [5.86, 6.04, 36.79], [1.46, 3.98, 36.77], [0.02, 3.99, 34.73], [1.46, 6.04, 34.86], [0.0, 6.07, 33.0], [1.46, 4.05, 32.54], [5.86, 8.11, 42.65], [1.46, 1.93, 42.77], [5.86, 1.93, 40.71], [1.46, 8.11, 40.76], [5.86, 8.11, 38.77], [1.46, 1.93, 38.76], [5.85, 1.93, 36.76], [1.46, 8.11, 36.79], [5.83, 8.11, 34.82], [1.46, 1.93, 34.83], [0.14, 1.92, 32.92], [1.46, 8.07, 32.88]], "relaxed_positions_A": [[1.46, 0.15, 7.63], [1.47, 1.89, 7.87], [1.47, 3.67, 7.72], [2.81, 4.22, 9.14], [0.12, 4.22, 9.14], [4.4, 1.18, 9.57], [1.46, 7.28, 9.11], [2.94, 6.17, 9.22], [2.91, 2.11, 9.22], [5.85, 6.17, 9.22], [0.02, 2.11, 9.22], [4.4, 4.18, 10.45], [1.46, 4.0, 10.62], [4.4, 6.18, 10.45], [1.46, 2.09, 10.73], [4.4, 8.12, 10.75], [1.47, 0.17, 10.69], [0.02, 8.2, 12.13], [2.91, 8.2, 12.13], [1.47, 5.12, 12.11], [4.4, 3.23, 12.07], [0.06, 2.06, 12.12], [5.75, 6.16, 12.11], [2.88, 2.06, 12.11], [3.04, 6.16, 12.11], [1.47, 0.07, 13.51], [4.4, 8.17, 13.51], [1.47, 2.06, 13.57], [4.4, 6.18, 13.57], [1.47, 4.05, 13.63], [4.4, 4.19, 13.63], [2.93, 4.12, 15.04], [5.87, 4.12, 15.04], [4.4, 1.01, 15.04], [1.47, 7.23, 15.04], [3.01, 6.16, 15.04], [2.85, 2.08, 15.04], [5.79, 6.16, 15.04], [0.08, 2.08, 15.04], [4.4, 4.19, 16.45], [1.47, 4.05, 16.45], [4.4, 6.18, 16.5], [1.47, 2.06, 16.5], [4.4, 8.17, 16.56], [1.47, 0.07, 16.56], [0.0, 0.0, 17.97], [2.93, 0.0, 17.97], [1.47, 5.13, 17.97], [4.4, 3.11, 17.97], [0.08, 2.04, 17.97], [5.79, 6.2, 17.97], [2.85, 2.04, 17.97], [3.01, 6.2, 17.97], [1.47, 0.07, 19.38], [4.4, 8.17, 19.38], [1.47, 2.06, 19.44], [4.4, 6.18, 19.44], [1.47, 4.05, 19.49], [4.4, 4.19, 19.49], [2.93, 4.12, 20.9], [0.0, 4.12, 20.9], [4.4, 1.01, 20.9], [1.47, 7.23, 20.9], [3.01, 6.16, 20.9], [2.85, 2.08, 20.9], [5.79, 6.16, 20.9], [0.08, 2.08, 20.9], [4.4, 4.19, 22.31], [1.47, 4.05, 22.31], [4.4, 6.18, 22.37], [1.47, 2.06, 22.37], [4.4, 8.17, 22.43], [1.47, 0.07, 22.43], [0.0, 0.0, 23.83], [2.93, 0.0, 23.83], [1.47, 5.13, 23.83], [4.4, 3.11, 23.83], [0.08, 2.04, 23.83], [5.79, 6.2, 23.83], [2.85, 2.04, 23.83], [3.01, 6.2, 23.83], [1.47, 0.07, 25.24], [4.4, 8.17, 25.24], [1.47, 2.06, 25.3], [4.4, 6.18, 25.3], [1.47, 4.05, 25.36], [4.4, 4.19, 25.36], [2.93, 4.11, 26.76], [0.01, 4.11, 26.76], [4.4, 1.04, 26.74], [1.47, 7.25, 26.77], [3.0, 6.16, 26.76], [2.84, 2.08, 26.76], [5.8, 6.16, 26.76], [0.09, 2.08, 26.76], [4.4, 4.19, 28.16], [1.47, 4.04, 28.22], [4.4, 6.16, 28.18], [1.47, 2.08, 28.38], [4.4, 8.16, 28.25], [1.47, 0.05, 28.34], [5.83, 0.04, 29.64], [2.96, 0.04, 29.64], [1.47, 5.22, 29.63], [4.4, 2.99, 29.6], [0.04, 1.98, 29.66], [5.8, 6.24, 29.68], [2.89, 1.98, 29.66], [3.0, 6.24, 29.68], [4.4, 8.06, 31.03], [4.4, 6.05, 31.05], [4.4, 4.17, 31.09], [2.93, 4.02, 42.76], [4.39, 6.08, 42.89], [2.93, 6.08, 40.82], [4.39, 4.02, 40.87], [2.93, 4.02, 38.88], [4.4, 6.08, 38.87], [2.94, 6.08, 36.89], [4.4, 4.01, 36.86], [2.92, 4.02, 34.86], [4.4, 6.07, 34.9], [2.89, 6.09, 33.06], [4.4, 3.94, 32.85], [2.93, 8.14, 42.76], [4.39, 1.96, 42.89], [2.93, 1.96, 40.82], [4.39, 8.14, 40.87], [2.93, 8.14, 38.88], [4.4, 1.96, 38.87], [2.95, 1.96, 36.86], [4.4, 8.14, 36.87], [2.95, 8.14, 34.87], [4.4, 1.96, 34.84], [2.79, 1.96, 33.04], [4.4, 8.22, 32.8], [5.86, 4.02, 42.76], [1.46, 6.08, 42.89], [5.86, 6.08, 40.82], [1.46, 4.02, 40.87], [5.86, 4.02, 38.88], [1.46, 6.08, 38.87], [5.86, 6.08, 36.89], [1.46, 4.01, 36.88], [0.01, 4.02, 34.86], [1.46, 6.08, 34.95], [0.04, 6.09, 33.06], [1.46, 4.06, 32.77], [5.86, 8.14, 42.76], [1.46, 1.96, 42.89], [5.86, 1.96, 40.82], [1.46, 8.14, 40.87], [5.86, 8.14, 38.88], [1.46, 1.96, 38.87], [5.84, 1.96, 36.86], [1.46, 8.14, 36.88], [5.84, 8.14, 34.87], [1.46, 1.95, 34.95], [0.14, 1.96, 33.04], [1.46, 8.12, 32.86]], "largest_force_eV_per_A": 0.057}, "run_times": ["structure search with the learned potential PET-MAD and D3 (160 atoms): 385 s on 16 vCPUs (AMD EPYC).", "r²SCAN+rVV10 potentials and edges of a bulk crystal in our DFT code (14 atoms): 14 s on 16 vCPUs (AMD EPYC).", "HSE06 band edges of a bulk crystal in our DFT code (14 atoms): 34 s on 16 vCPUs (AMD EPYC).", "r²SCAN+rVV10 relaxation of a slab in our DFT code, 3 runs (48 to 160 atoms): 86 to 1,477 s each on 16 vCPUs (AMD EPYC, Intel Xeon).", "r²SCAN+rVV10 single point of a slab in our DFT code, 2 runs (112 to 160 atoms): 162 to 696 s each on 60 vCPUs (AMD EPYC).", "r²SCAN+rVV10 single point of a slab in our DFT code (48 atoms): 37 s on 16 vCPUs (AMD EPYC)."]}